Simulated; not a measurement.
{"formula": "La3CoAg", "space_group": "Pnma", "property": "plasma frequency and Fermi velocity", "method": {"name": "r²SCAN", "program": "The DFT code and BoltzTraP2 26.3.1", "known_error": "In our tests on 28 metals, its plasma frequencies missed the measured ones by 13% in the median and were mostly too high, most of all in the magnets Fe and FeSn, at 1.7 and 2.6 times the measured."}, "notes": ["BoltzTraP2 interpolated the bands from 1190 irreducible k-points. The sums over the Fermi surface are at 300 K, without spin–orbit coupling. The plasma frequency is Drude's, unscreened. All electrons are taken to have one mean free path λ, which isn't calculated. Correlations that make electrons heavier are left out."], "values": {"plasma_frequency_eV": 2.04, "rms_fermi_velocity_1e5_m_per_s": 2.34, "resistivity_times_mean_free_path_1e-16_ohm_m2": 30.3, "lowest_plasma_frequency_eV": 1.65, "highest_plasma_frequency_eV": 2.58, "resistivity_times_mean_free_path_along_best_axis_1e-16_ohm_m2": 19.9, "resistivity_times_mean_free_path_along_worst_axis_1e-16_ohm_m2": 41.7}, "structure": {"cell": {"a": 8.298, "b": 4.866, "c": 14.045}, "sites": [["La", "4c", 0.0174, 0.25, 0.1075], ["La", "4c", 0.1507, 0.25, 0.5152], ["La", "4c", 0.3077, 0.25, 0.7971], ["Co", "4c", 0.189, 0.25, 0.9442], ["Ag", "4c", 0.4002, 0.25, 0.1695]], "relaxed_in": "r²SCAN", "starting_structure": "a guess, made by putting other elements into another crystal's structure, and relaxing or resizing it with learned potentials"}, "ground_state": {"method": "r²SCAN", "program": "dft", "energy_above_hull_meV_per_atom": 0, "magnetic_order": "none"}, "notes_on_the_results": {"notes": ["The plasma frequency is 2.58 eV along b, 1.74 along a and 1.65 along c, with a root mean square of 2.04. On their own k-mesh, these sums have 0.82 states per eV and atom at the Fermi level.", "The resistivity times λ is 19.9 × 10⁻¹⁶ Ω m² along b, 40.1 along a and 41.7 along c, with a harmonic mean of 30.3."]}, "run_times": {"this_property": ["r²SCAN single point with band energies, 10 runs (20 atoms, 96 k-points): from 40 s (bands at 36 k-points) to 1.9 min (bands at 595 k-points) on 16 vCPUs, summing to 13 min.", "BoltzTraP2, band interpolation and Boltzmann transport, 5 runs (20 atoms, 12 bands): from 4 s (36 irreducible k-points) to 14 s (1,190 irreducible k-points) on 4 vCPUs (AMD EPYC), summing to 32 s.", "Together these used 3.4 vCPU-hours."]}}